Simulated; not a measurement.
{"formula": "Pd16Se7", "space_group": "I-43m", "property": "Bader charges", "method": {"name": "r²SCAN, with Bader's analysis of the density", "program": "our DFT code", "known_error": "In our tests on over 100 crystals, our DFT code's and VASP's mean charges of an element differed by 0.01 e in the median, and by about 0.3 e at most, in perchlorates, where our DFT code's match a calculation with all the electrons."}, "notes": ["Sites are numbered by element in the order of the structure's list, and are given only where an element's atoms differ by 0.05 e or more.", "A Bader charge is not an oxidation state: in a salt it's usually smaller, and in an alloy it also counts how the atoms share the space.", "Our own script averages the atoms' charges, and gives any maximum of the density on a bond between two like atoms of a non-metal or metalloid to those atoms.", "Electrons between the atoms, as in an electride, count as an atom's unless the density has a maximum there."], "structure": {"cell": {"a": 9.256}, "sites": [["Pd", "8c", 0.1246, 0.1246, 0.1246], ["Pd", "24g", 0.1726, 0.1726, 0.4208], ["Se", "6b", 0, 0.5, 0.5], ["Se", "8c", 0.3504, 0.3504, 0.3504]], "relaxed_in": "r²SCAN", "starting_structure": "a guess, made by putting other elements into another crystal's structure, and relaxing or resizing it with learned potentials"}, "values": {"mean_charges_e": {"Pd": 0.07, "Se": -0.16}, "charges_of_unlike_sites_e": {"Se1": -0.12, "Se2": -0.18}, "mean_basin_volumes_Å3": {"Pd": 16.8, "Se": 18.2}}, "ground_state": {"method": "r²SCAN", "program": "our DFT code", "energy_above_hull_meV_per_atom": 22, "magnetic_order": "none"}, "run_times": {"this_property": ["Our DFT code, r²SCAN single point with Bader charges (23 atoms, 6×6×6 k-mesh): 76 s on 4 vCPUs (AMD EPYC)."]}}